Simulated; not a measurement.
{"subject": "Diffusion of C along the coincidence interface of Cu(111) with N-terminated wurtzite AlN(000-1)", "series": ["Solutes and the host's own atoms diffusing along the coincidence interface of Cu(111) with N-terminated wurtzite AlN(000-1), in which the moving element changes", "Diffusion of C along interfaces of Cu (fcc), in which the liner or cap changes"], "method": "Plane-wave PAW r²SCAN, at a cutoff of 510 eV, with no spin–orbit coupling, zero-point energy, tunnelling or entropy. The periodic cell has 160 sites and one defect, 9.1 Å from its images. Its size is fixed, as are the atoms at its second interface, 14.5 Å away through the Cu and 10.2 Å on the other side. The perfect crystal's cell has 108 sites, and meshes that are about as dense. A learned potential proposed the defect's forms and the hops between them, some of several atoms at once, from 4.5 Å into the Cu, where heights are negative, to 1.0 Å beyond the interface. The guest wasn't tried on the sites of the AlN or inside that, where it may lie lower. An optimiser of ours then relaxed on r²SCAN's forces the forms that might be lowest, and the forms and saddles of the lowest routes, aiming at 0.03 eV/Å, on 6 k-points and with a Gaussian smearing of 0.25 eV. Those runs had no spin. For some lesser hop it found only a path that stays under the route's top, and no saddle. Hops in which atoms pass from site to site in a ring round the cell were left out. Each relaxed hop was traced from end to end, in steps that move no atom by more than about 1 Å, so a short one may have no points but its ends and its top. No frequencies were calculated. Each energy is a single point on 34 k-points, with a search for lower electronic states, extrapolated from a smearing of 0.15 eV. There the program solves a few k-points and interpolates to the rest, and the search's trials take a coarser mesh. The other methods are such single points on r²SCAN's deciding structures, on 34 k-points, scaled to their own volume of Cu: PBEsol (480 eV, lengths × 0.9964) and RPBE (480 eV, lengths × 1.0269). Lengths, charges and moments are r²SCAN's. A route is a chain of hops that carries C on without end, at least partly along the named direction, and its migration barrier is its highest point over that defect's lowest form. Each activation energy counts from the lowest state in its own cell, so where the interface binds the mover it can have a higher one than the crystal and still carry more. An activation energy adds the cost of forming that defect from the lowest state of C in the same cell, with the host's atoms taken from or given to the perfect crystal. C was made to travel only as an interstitial.", "known_errors": "In random cases without a gap, a second search, twice as hard and on another potential, changed the easiest direction's value by 0.03 eV on average (2% of the mean value), and by over 0.1 eV in 4 of 32, and the other direction's by 0.02 eV on average (1% of the mean value), and by over 0.1 eV in 3 of 32. In tests, mostly of metals' grain boundaries, a new search in a cell of about twice the area changed the easiest direction's value by 0.15 eV on average (8% of the mean value), and by over 0.1 eV in 7 of 12, and the other direction's by 0.13 eV on average (6% of the mean value), and by over 0.1 eV in 3 of 11. One ordered boundary or interface at 0 K isn't a real one, which is more disordered and has many routes.", "lab_check": "This sort missed its lab check, of activation energies along wires' interfaces. Differences between liners or caps were off by 0.39 eV, or 128% of their measured size. Real liners and caps are often amorphous, and ours are crystals.", "clean_interface": {"method": "r²SCAN", "surface_cells_of_wire_and_partner": [13, 9], "angle_between_their_shortest_lattice_vectors_deg": 13.9, "wire_strain_percent": 0, "partner_principal_strains_percent": [-2.2, -2.2], "wire_thickness_A": 14.5, "partner_thickness_A": 10.3, "wire_atoms_in_a_full_layer": 13, "wire_atoms_added_at_the_interface": -3, "wires_outer_layers": [{"atoms": 10, "spacing_from_the_partners_first_layer_A": 1.85}], "pairs_across_the_interface": {"Cu-Al": {"shortest_A": 2.76, "within_3.04_A": {"pairs_per_nm2": 25.0, "mean_A": 2.9}}, "Cu-N": {"shortest_A": 1.92, "within_2.44_A": {"pairs_per_nm2": 16.7, "mean_A": 2.06}}}, "work_of_parting_one_layer_within_the_wire_J_m2": 3.4, "found_by": "learned potentials' searches over translations and the number of the wire's atoms, with the lowest forms relaxed in r²SCAN. The orientation and termination were chosen, and the interface was kept sharp."}, "in_the_perfect_crystal": [{"defect": "C on a site", "searched": {"PET-MAD": {"starts": 5, "forms": 1}, "r²SCAN": {"forms": 1}}, "forms": [{"form": "A", "C": {"neighbours_A": {"Cu": [1.89, 1.89, 1.89, 1.89, 2.04]}, "next_atom_beyond_those_A": 2.96, "Voronoi_volume_A3": 9.7, "from_the_nearest_Cu_site_A": 1.55, "Bader_charge_e": -0.89}, "over_the_lowest_form_eV": {"r²SCAN": 0.0}}], "lowest_form_over_the_lowest_state_of_C_here_eV": {"r²SCAN": 1.0, "PBEsol": 1.09, "RPBE": 0.93}}, {"defect": "C as an interstitial", "searched": {"PET-MAD": {"starts": 19, "forms": 1, "paths": 3}, "r²SCAN": {"forms": 1, "paths": 1}}, "forms": [{"form": "A", "C": {"neighbours_A": {"Cu": [1.9, 1.91, 1.91, 1.91, 1.91, 1.91]}, "next_atom_beyond_those_A": 3.13, "Voronoi_volume_A3": 6.9, "Bader_charge_e": -1.01}, "over_the_lowest_form_eV": {"r²SCAN": 0.0}}], "lowest_form_over_the_lowest_state_of_C_here_eV": {"r²SCAN": 0.0, "PBEsol": 0.0, "RPBE": 0.0}, "main_hops": [{"hop": 1, "between_forms": ["A", "A"], "atoms_that_move_A": [["C", 2.53]], "C_at_the_top": {"neighbours_A": {"Cu": [1.78, 1.78, 2.07, 2.07, 2.08, 2.08]}, "next_atom_beyond_those_A": 2.88, "Voronoi_volume_A3": 7.6, "Bader_charge_e": -0.94}, "top_over_its_two_ends_eV": {"r²SCAN": [1.16, 1.16]}, "top_over_the_lowest_form_eV": {"r²SCAN": 1.16}}], "lowest_route_in_any_direction": {"hops_in_a_repeat": 1, "repeat_A": 2.53, "highest_hop": 1, "migration_barrier_eV": {"r²SCAN": 1.16, "PBEsol": 1.2, "RPBE": 1.06}}}], "at_the_interface": [{"defect": "C on a site", "searched": {"PET-MAD": {"starts": 25, "forms": 10}, "r²SCAN": {"forms": 3}}, "forms": [{"form": "A", "C": {"height_A": -1.83, "neighbours_A": {"Cu": [1.96, 1.96, 1.96, 1.98, 1.98, 1.98]}, "next_atom_beyond_those_A": 3.13, "Voronoi_volume_A3": 8.3, "from_the_nearest_Cu_site_A": 1.03, "Bader_charge_e": -0.89}, "host_atoms_well_off_their_sites": 3, "over_the_lowest_form_eV": {"r²SCAN": 0.0}}, {"form": "B", "C": {"height_A": -0.46, "neighbours_A": {"N": [1.3]}, "next_atom_beyond_those_A": 1.87, "Voronoi_volume_A3": 11.0, "from_the_nearest_Cu_site_A": 1.11}, "over_the_lowest_form_eV": {"r²SCAN": 0.02}}], "lowest_form_over_the_lowest_state_of_C_here_eV": {"r²SCAN": 0.29, "PBEsol": 0.28, "RPBE": 0.0}}, {"defect": "C as an interstitial", "searched": {"PET-MAD": {"starts": 138, "forms": 42, "paths": 1150}, "r²SCAN": {"forms": 16, "paths": 13, "further_tops_looked_at": 29}}, "forms": [{"form": "A", "C": {"height_A": -1.77, "neighbours_A": {"Cu": [1.9, 1.91, 1.93, 1.96, 2.0, 2.01]}, "next_atom_beyond_those_A": 2.97, "Voronoi_volume_A3": 7.8, "Bader_charge_e": -0.93}, "over_the_lowest_form_eV": {"r²SCAN": 0.0}}, {"form": "B", "C": {"height_A": -1.71, "neighbours_A": {"Cu": [1.91, 1.93, 1.94, 1.99, 2.02, 2.25, 2.26]}, "next_atom_beyond_those_A": 2.8, "Voronoi_volume_A3": 7.8, "Bader_charge_e": -0.94}, "over_the_lowest_form_eV": {"r²SCAN": 0.05}}, {"form": "C", "C": {"height_A": -1.83, "neighbours_A": {"Cu": [1.88, 1.9, 1.92, 1.94, 1.97, 2.01]}, "next_atom_beyond_those_A": 3.01, "Voronoi_volume_A3": 7.6, "Bader_charge_e": -0.95}, "over_the_lowest_form_eV": {"r²SCAN": 0.09}}, {"form": "D", "C": {"height_A": -1.82, "neighbours_A": {"Cu": [1.87, 1.91, 1.92, 1.96, 1.98, 1.99]}, "next_atom_beyond_those_A": 3.08, "Voronoi_volume_A3": 7.6, "Bader_charge_e": -0.94}, "atoms_between_sites": ["C", "Cu", "Cu", "Cu"], "host_atoms_well_off_their_sites": 3, "over_the_lowest_form_eV": {"r²SCAN": 0.28}}, {"form": "E", "C": {"height_A": -1.91, "neighbours_A": {"Cu": [1.95, 1.95, 1.96, 1.96, 1.97, 1.97]}, "next_atom_beyond_those_A": 3.06, "Voronoi_volume_A3": 8.2, "Bader_charge_e": -0.92}, "atoms_between_sites": ["C", "Cu", "Cu", "Cu", "Cu"], "host_atoms_well_off_their_sites": 3, "over_the_lowest_form_eV": {"r²SCAN": 0.34}}, {"form": "F", "C": {"height_A": -1.79, "neighbours_A": {"Cu": [1.86, 1.89, 1.94, 1.97, 1.99, 2.05]}, "next_atom_beyond_those_A": 2.92, "Voronoi_volume_A3": 7.9, "Bader_charge_e": -0.92}, "atoms_between_sites": ["C", "Cu"], "host_atoms_well_off_their_sites": 1, "over_the_lowest_form_eV": {"r²SCAN": 0.38}}, {"form": "G", "C": {"height_A": -1.76, "neighbours_A": {"Cu": [1.89, 1.9, 1.93, 1.95, 2.01, 2.05]}, "next_atom_beyond_those_A": 3.0, "Voronoi_volume_A3": 7.9, "Bader_charge_e": -0.92}, "atoms_between_sites": ["C", "Cu", "Cu", "Cu", "Cu"], "host_atoms_well_off_their_sites": 2, "over_the_lowest_form_eV": {"r²SCAN": 0.41}}, {"form": "H", "C": {"height_A": -1.82, "neighbours_A": {"Cu": [1.89, 1.92, 1.95, 1.97, 1.97, 1.99]}, "next_atom_beyond_those_A": 2.88, "Voronoi_volume_A3": 7.8, "Bader_charge_e": -0.94}, "atoms_between_sites": ["C", "Cu", "Cu", "Cu", "Cu"], "host_atoms_well_off_their_sites": 4, "over_the_lowest_form_eV": {"r²SCAN": 0.41}}, {"form": "I", "C": {"height_A": -1.86, "neighbours_A": {"Cu": [1.9, 1.94, 1.97, 1.97, 1.97, 2.0]}, "next_atom_beyond_those_A": 2.96, "Voronoi_volume_A3": 8.3, "Bader_charge_e": -0.9}, "atoms_between_sites": ["C", "Cu", "Cu", "Cu", "Cu", "Cu"], "host_atoms_well_off_their_sites": 4, "over_the_lowest_form_eV": {"r²SCAN": 0.5}}], "lowest_form_over_the_lowest_state_of_C_here_eV": {"r²SCAN": 0.0, "PBEsol": 0.0, "RPBE": 0.05}, "main_hops": [{"hop": 1, "between_forms": ["H", "I"], "atoms_that_move_A": [["Cu", 0.93], ["Cu", 0.92], ["C", 0.87], ["Cu", 0.86]], "C_at_the_top": {"height_A": -1.85, "neighbours_A": {"Cu": [1.89, 1.91, 1.94, 1.95, 1.97, 2.38, 2.47]}, "next_atom_beyond_those_A": 3.22, "Voronoi_volume_A3": 8.3, "Bader_charge_e": -0.9}, "top_over_its_two_ends_eV": {"r²SCAN": [0.14, 0.05]}, "top_over_the_lowest_form_eV": {"r²SCAN": 0.56}}, {"hop": 2, "between_forms": ["E", "I"], "atoms_that_move_A": [["Cu", 1.96], ["Cu", 1.94], ["Cu", 1.42], ["Cu", 1.36]], "Cu_at_the_top": {"height_A": -0.92, "neighbours_A": {"C": [1.97], "Cu": [2.32, 2.4, 2.41, 2.48, 2.51], "N": [2.37, 2.6, 2.66], "Al": [2.5]}, "next_atom_beyond_those_A": 2.88, "Voronoi_volume_A3": 12.1, "Bader_charge_e": 0.42}, "top_over_its_two_ends_eV": {"r²SCAN": [0.28, 0.11]}, "top_over_the_lowest_form_eV": {"r²SCAN": 0.61}}, {"hop": 3, "between_forms": ["F", "A"], "atoms_that_move_A": [["C", 2.52]], "C_at_the_top": {"height_A": -1.72, "neighbours_A": {"Cu": [1.85, 1.91, 1.91, 1.96, 2.06]}, "next_atom_beyond_those_A": 2.51, "Voronoi_volume_A3": 8.6, "Bader_charge_e": -0.85}, "top_over_its_two_ends_eV": {"r²SCAN": [0.25, 0.62]}, "top_over_the_lowest_form_eV": {"r²SCAN": 0.62}}, {"hop": 4, "between_forms": ["G", "D"], "atoms_that_move_A": [["C", 1.42], ["Cu", 0.95], ["Cu", 0.83]], "C_at_the_top": {"height_A": -1.87, "neighbours_A": {"Cu": [1.9, 1.9, 1.9, 1.95, 1.95]}, "next_atom_beyond_those_A": 2.6, "Voronoi_volume_A3": 8.8, "Bader_charge_e": -0.86}, "top_over_its_two_ends_eV": {"r²SCAN": [0.22, 0.34]}, "top_over_the_lowest_form_eV": {"r²SCAN": 0.63}}], "lowest_route_along_[-101]": {"hops_in_a_repeat": 20, "repeat_A": {"[-101]": 6.32, "[1-21]": 6.57}, "highest_hop": 4, "migration_barrier_eV": {"r²SCAN": 0.63, "PBEsol": 0.66, "RPBE": 0.6}}, "lowest_route_along_[1-21]": {"hops_in_a_repeat": 20, "repeat_A": {"[-101]": 6.32, "[1-21]": 6.57}, "highest_hop": 4, "migration_barrier_eV": {"r²SCAN": 0.63, "PBEsol": 0.66, "RPBE": 0.6}}}], "result": {"in the perfect crystal": {"carried_in_r²SCAN_by": "C as an interstitial", "activation_energy_eV": {"r²SCAN": 1.16, "PBEsol": 1.2, "RPBE": 1.06}}, "along [-101]": {"carried_in_r²SCAN_by": "C as an interstitial", "activation_energy_eV": {"r²SCAN": 0.63, "PBEsol": 0.66, "RPBE": 0.65}}, "along [1-21]": {"carried_in_r²SCAN_by": "C as an interstitial", "activation_energy_eV": {"r²SCAN": 0.63, "PBEsol": 0.66, "RPBE": 0.65}}, "segregation_energy_eV_negative_if_bound": {"r²SCAN": -0.58, "PBEsol": -0.57, "RPBE": -0.56}, "easiest_top_over_the_lowest_state_in_the_perfect_crystal_eV": {"r²SCAN": 0.05, "PBEsol": 0.08, "RPBE": 0.09}, "easiest_direction_less_the_perfect_crystal_eV": {"r²SCAN": -0.53, "PBEsol": -0.54, "RPBE": -0.41}, "agreement": "The methods agree on the sign. In r²SCAN, PBEsol and RPBE the activation energy is lower along the interface. They span 0.13 eV, or 24% of the largest.", "with_the_segregation_energy_counted": {"about": "That difference plus the segregation energy is the change in the activation energy of the flux of C, while it's dilute and in equilibrium with the perfect crystal. A strongly bound one soon fills its sites, and then gains less.", "easiest_direction_less_the_perfect_crystal_eV": {"r²SCAN": -1.11, "PBEsol": -1.12, "RPBE": -0.97}, "agreement": "The methods agree on the sign. In r²SCAN, PBEsol and RPBE that flux has a lower activation energy along the interface. They span 0.15 eV, or 13% of the largest."}, "log10_rates": {"about": "The common logarithm of (kT/h) exp(−E/kT), per second, with that activation energy as E. The prefactor is assumed, and entropies and correlation are left out, so it may be off by a few powers of ten.", "at_100_C": {"easiest direction": {"r²SCAN": 4.4, "PBEsol": 4.0, "RPBE": 4.1, "spread": 0.4}, "perfect crystal": {"r²SCAN": -2.8, "PBEsol": -3.3, "RPBE": -1.4, "spread": 1.9}}, "at_400_C": {"easiest direction": {"r²SCAN": 8.4, "PBEsol": 8.2, "RPBE": 8.3, "spread": 0.2}, "perfect crystal": {"r²SCAN": 4.5, "PBEsol": 4.2, "RPBE": 5.2, "spread": 1.0}}}}, "structures": {"of": "C as an interstitial, at the interface, relaxed in r²SCAN", "cell_A": [[8.849, 2.1896, 0.0], [-6.3207, 6.5687, 0.0], [0.0, 0.0, 24.7168]], "interface_at_z_A": 12.36, "symbols": "Cu Cu Cu Cu Cu Cu Cu Cu Cu Cu Cu Cu Cu N N N N N N N N N Al Al Al Al Al Al Al Al Al Cu Cu Cu Cu Cu Cu Cu Cu Cu Cu Cu Cu Cu Cu Cu Cu Cu Cu Cu Cu Cu Cu Cu Cu Cu Cu Cu Cu Cu Cu Cu Cu Cu Cu Cu Cu Cu Cu Cu Cu Cu Cu Cu Cu Cu Cu Cu Cu Cu Cu Cu Cu Cu Cu Cu Cu Cu Cu Cu Cu Cu Cu Cu Cu Cu Cu Cu Cu Cu Cu Cu Cu Cu Cu Cu N N N N N N N N N Al Al Al Al Al Al Al Al Al N N N N N N N N N Al Al Al Al Al Al Al Al Al N N N N N N N N N Al Al Al Al Al Al Al Al Al C", "lowest_form_A": [[5.06, 5.32, 23.73], [-5.07, 5.36, 23.77], [-0.0, 0.98, 23.82], [-1.25, 3.17, 23.73], [-2.55, 5.35, 23.73], [2.51, 0.97, 23.88], [1.28, 3.16, 23.88], [0.02, 5.35, 23.77], [-1.28, 7.52, 23.82], [3.79, 3.14, 23.88], [2.55, 5.34, 23.82], [1.26, 7.53, 23.75], [6.32, 3.14, 23.77], [-2.94, 5.58, 20.79], [-0.85, 3.39, 20.79], [-0.0, 6.32, 20.79], [1.27, 1.2, 20.8], [2.1, 4.13, 20.8], [2.95, 7.04, 20.79], [4.22, 1.95, 20.8], [5.05, 4.87, 20.79], [7.16, 2.67, 20.79], [-3.35, 7.28, 21.42], [-1.26, 5.09, 21.43], [-0.41, 8.02, 21.44], [0.83, 2.9, 21.42], [1.68, 5.84, 21.44], [2.53, 8.74, 21.44], [3.79, 3.66, 21.42], [-4.21, 4.38, 21.43], [6.73, 4.37, 21.43], [6.32, 4.6, 1.11], [-3.81, 4.6, 1.12], [-5.08, 6.78, 1.18], [-0.02, 2.42, 1.17], [-1.27, 4.61, 1.11], [-2.54, 6.78, 1.17], [2.52, 2.41, 1.21], [1.25, 4.62, 1.18], [-0.0, 6.79, 1.16], [5.06, 2.4, 1.18], [3.79, 4.61, 1.17], [2.51, 6.8, 1.16], [7.58, 2.4, 1.16], [-1.29, 1.67, 3.2], [-2.54, 3.86, 3.18], [-3.81, 6.04, 3.21], [1.24, 1.67, 3.23], [-0.02, 3.86, 3.2], [-1.28, 6.04, 3.2], [3.78, 1.67, 3.22], [2.51, 3.87, 3.22], [1.25, 6.06, 3.22], [6.31, 1.67, 3.22], [5.04, 3.87, 3.2], [3.78, 6.06, 3.21], [2.51, 8.24, 3.22], [-2.56, 5.3, 5.27], [2.5, 0.93, 5.28], [1.25, 3.13, 5.27], [-0.02, 5.3, 5.27], [-1.3, 7.48, 5.25], [3.77, 3.12, 5.26], [2.51, 5.32, 5.27], [1.24, 7.5, 5.28], [6.29, 3.12, 5.26], [5.04, 5.31, 5.26], [-5.08, 5.31, 5.29], [-0.03, 0.93, 5.28], [-1.29, 3.12, 5.26], [-1.3, 4.58, 7.35], [-2.59, 6.76, 7.31], [2.5, 2.38, 7.34], [1.23, 4.58, 7.33], [-0.04, 6.76, 7.31], [5.03, 2.34, 7.29], [3.76, 4.55, 7.3], [2.49, 6.75, 7.34], [7.55, 2.38, 7.33], [6.32, 4.58, 7.31], [-3.83, 4.55, 7.35], [-5.1, 6.75, 7.34], [-0.01, 2.4, 7.32], [-0.07, 3.86, 9.41], [-1.34, 6.09, 9.37], [3.76, 1.67, 9.41], [2.41, 3.82, 9.42], [1.14, 6.04, 9.39], [6.32, 1.65, 9.4], [5.09, 3.75, 9.26], [3.68, 5.97, 9.4], [2.5, 8.15, 9.43], [-1.2, 1.61, 9.38], [-2.54, 3.86, 9.45], [-3.84, 6.03, 9.4], [1.25, 1.62, 9.43], [1.02, 3.05, 11.43], [-1.14, 4.87, 11.41], [-1.23, 7.62, 11.42], [3.95, 3.57, 11.4], [2.13, 5.34, 11.42], [1.17, 7.56, 11.53], [-4.08, 4.59, 11.46], [0.05, 0.76, 11.43], [6.62, 4.56, 11.44], [2.63, 0.84, 11.42], [-3.37, 7.3, 13.32], [-1.25, 5.09, 13.31], [-0.41, 7.99, 13.21], [0.86, 2.92, 13.34], [1.72, 5.85, 13.26], [8.82, 2.2, 13.26], [3.81, 3.65, 13.33], [-4.2, 4.41, 13.36], [6.74, 4.38, 13.34], [-2.92, 5.61, 13.88], [-0.83, 3.4, 13.88], [0.02, 6.3, 13.85], [1.26, 1.22, 13.88], [2.12, 4.14, 13.88], [2.96, 7.08, 13.86], [4.23, 1.94, 13.86], [5.06, 4.89, 13.88], [7.14, 2.68, 13.85], [-2.93, 5.6, 15.8], [-0.84, 3.4, 15.8], [0.02, 6.32, 15.77], [1.26, 1.21, 15.79], [2.12, 4.14, 15.79], [2.95, 7.06, 15.77], [4.23, 1.94, 15.78], [5.06, 4.87, 15.8], [7.16, 2.66, 15.77], [-3.36, 7.3, 16.38], [-1.25, 5.11, 16.38], [-0.42, 8.02, 16.38], [0.85, 2.92, 16.38], [1.7, 5.84, 16.38], [2.52, 8.76, 16.38], [3.8, 3.65, 16.38], [4.64, 6.58, 16.37], [6.74, 4.37, 16.37], [-3.37, 7.3, 18.29], [-1.25, 5.1, 18.29], [-0.42, 8.02, 18.29], [0.85, 2.91, 18.29], [1.69, 5.84, 18.29], [2.53, 8.76, 18.29], [3.8, 3.64, 18.29], [4.64, 6.57, 18.28], [6.74, 4.37, 18.28], [-2.94, 5.59, 18.88], [-0.84, 3.4, 18.88], [0.0, 6.32, 18.89], [1.27, 1.21, 18.89], [2.11, 4.13, 18.89], [2.95, 7.05, 18.88], [4.22, 1.94, 18.89], [5.06, 4.87, 18.87], [7.16, 2.67, 18.88], [-3.88, 2.9, 10.59]], "top_of_the_easiest_route_A": [[5.06, 5.32, 23.73], [-5.07, 5.36, 23.77], [-0.0, 0.98, 23.82], [-1.25, 3.17, 23.73], [-2.55, 5.35, 23.73], [2.51, 0.97, 23.88], [1.28, 3.16, 23.88], [0.02, 5.35, 23.77], [-1.28, 7.52, 23.82], [3.79, 3.14, 23.88], [2.55, 5.34, 23.82], [1.26, 7.53, 23.75], [6.32, 3.14, 23.77], [-2.94, 5.58, 20.79], [-0.85, 3.39, 20.79], [-0.0, 6.32, 20.79], [1.27, 1.2, 20.8], [2.1, 4.13, 20.8], [2.95, 7.04, 20.79], [4.22, 1.95, 20.8], [5.05, 4.87, 20.79], [7.16, 2.67, 20.79], [-3.35, 7.28, 21.42], [-1.26, 5.09, 21.43], [-0.41, 8.02, 21.44], [0.83, 2.9, 21.42], [1.68, 5.84, 21.44], [2.53, 8.74, 21.44], [3.79, 3.66, 21.42], [-4.21, 4.38, 21.43], [6.73, 4.37, 21.43], [6.28, 4.64, 1.11], [-3.85, 4.64, 1.12], [-5.12, 6.83, 1.18], [-0.06, 2.46, 1.16], [-1.32, 4.66, 1.11], [-2.58, 6.83, 1.17], [2.48, 2.46, 1.2], [1.22, 4.66, 1.17], [-0.04, 6.84, 1.15], [5.03, 2.45, 1.18], [3.76, 4.65, 1.16], [2.48, 6.84, 1.16], [7.54, 2.45, 1.15], [-1.36, 1.75, 3.2], [-2.62, 3.95, 3.18], [-3.88, 6.13, 3.22], [1.17, 1.76, 3.22], [-0.1, 3.95, 3.2], [-1.36, 6.13, 3.2], [3.7, 1.76, 3.22], [2.43, 3.96, 3.22], [1.17, 6.14, 3.21], [6.24, 1.75, 3.21], [4.97, 3.95, 3.2], [3.7, 6.15, 3.21], [2.44, 8.32, 3.22], [-2.66, 5.43, 5.27], [2.38, 1.07, 5.27], [1.12, 3.26, 5.27], [-0.14, 5.44, 5.25], [-1.41, 7.62, 5.24], [3.64, 3.26, 5.26], [2.39, 5.45, 5.27], [1.13, 7.63, 5.27], [6.18, 3.24, 5.25], [4.92, 5.44, 5.27], [-5.18, 5.44, 5.3], [-0.13, 1.06, 5.27], [-1.4, 3.23, 5.25], [-1.44, 4.7, 7.3], [-2.74, 6.93, 7.3], [2.33, 2.57, 7.34], [1.08, 4.76, 7.32], [-0.19, 6.94, 7.28], [4.85, 2.57, 7.28], [3.6, 4.75, 7.32], [2.34, 6.94, 7.36], [7.42, 2.55, 7.3], [6.16, 4.72, 7.31], [-3.96, 4.71, 7.36], [-5.23, 6.92, 7.37], [-0.15, 2.54, 7.32], [-0.18, 4.01, 9.39], [-1.52, 6.16, 9.25], [3.57, 1.94, 9.36], [2.29, 4.08, 9.41], [0.97, 6.25, 9.4], [6.09, 1.94, 9.29], [4.86, 4.15, 9.37], [3.51, 6.25, 9.44], [2.24, 8.42, 9.44], [-1.41, 1.86, 9.35], [-2.67, 3.99, 9.44], [-4.04, 6.14, 9.44], [1.09, 1.8, 9.48], [1.03, 3.33, 11.41], [-1.14, 5.18, 11.38], [0.13, 7.8, 11.51], [3.66, 3.59, 11.41], [2.08, 5.69, 11.44], [2.18, 10.01, 11.52], [-4.01, 3.94, 11.44], [0.88, -0.74, 11.48], [6.22, 4.15, 11.41], [3.24, 0.72, 11.44], [-3.3, 7.24, 13.33], [-1.2, 5.05, 13.3], [-0.31, 7.95, 13.38], [0.9, 2.86, 13.29], [1.76, 5.78, 13.34], [8.94, 2.15, 13.24], [3.86, 3.58, 13.33], [-4.16, 4.32, 13.33], [6.8, 4.29, 13.27], [-2.88, 5.53, 13.86], [-0.8, 3.35, 13.83], [0.07, 6.24, 13.89], [1.35, 1.18, 13.86], [2.17, 4.07, 13.89], [3.01, 7.0, 13.9], [4.3, 1.88, 13.87], [5.11, 4.8, 13.88], [7.24, 2.61, 13.9], [-2.9, 5.55, 15.78], [-0.8, 3.35, 15.76], [0.05, 6.27, 15.8], [1.31, 1.18, 15.78], [2.15, 4.09, 15.8], [2.99, 7.02, 15.8], [4.27, 1.9, 15.79], [5.1, 4.82, 15.79], [7.23, 2.63, 15.8], [-3.32, 7.26, 16.37], [-1.22, 5.06, 16.38], [-0.37, 7.98, 16.38], [0.88, 2.88, 16.38], [1.73, 5.79, 16.39], [2.58, 8.72, 16.4], [3.84, 3.6, 16.38], [4.68, 6.53, 16.38], [6.79, 4.34, 16.38], [-3.34, 7.27, 18.29], [-1.24, 5.08, 18.29], [-0.39, 8.0, 18.29], [0.86, 2.89, 18.29], [1.72, 5.81, 18.29], [2.56, 8.73, 18.3], [3.82, 3.62, 18.29], [4.66, 6.54, 18.28], [6.76, 4.35, 18.29], [-2.92, 5.57, 18.88], [-0.82, 3.38, 18.88], [0.02, 6.3, 18.88], [1.29, 1.19, 18.89], [2.13, 4.11, 18.89], [2.98, 7.03, 18.89], [4.24, 1.92, 18.89], [5.08, 4.84, 18.88], [7.19, 2.65, 18.89], [4.86, 1.03, 10.49]]}, "run_times": ["search for forms and paths on the learned potential PET-MAD, 22 runs (108 to 161 atoms): 2 to 2,641 s each on 8 vCPUs (AMD EPYC, AMD EPYC 9755, Intel Xeon).", "search for forms and paths on the learned potential PET-MAD, 2 runs (161 atoms): 43 to 7,238 s each on 16 vCPUs (AMD EPYC, AMD EPYC 9755).", "force constants on the learned potential PET-MAD, from which DFT's optimiser starts, 17 runs (160 to 161 atoms): 48 to 375 s each on 8 vCPUs (AMD EPYC, AMD EPYC 9755, Intel Xeon).", "r²SCAN relaxations of forms, paths and saddles in the DFT code, 25 runs (160 to 161 atoms): 10 to 146 s each on one H100.", "r²SCAN single point, with a search for lower electronic states, in the DFT code, 15 runs (108 to 161 atoms): 42 to 68 s each on one H100.", "PBEsol stresses of the perfect crystal, for its lattice, in the DFT code (1 atoms): 4 s on 16 vCPUs (AMD EPYC).", "PBEsol single point, with a search for lower electronic states, in the DFT code, 5 runs (108 to 160 atoms): 385 to 771 s each on 16 vCPUs (AMD EPYC 9755, Intel Xeon, Intel Xeon Platinum 8488C).", "RPBE stresses of the perfect crystal, for its lattice, in the DFT code (1 atoms): 5 s on 16 vCPUs (AMD EPYC).", "RPBE single point, with a search for lower electronic states, in the DFT code, 5 runs (108 to 160 atoms): 516 to 855 s each on 16 vCPUs (AMD EPYC 9755, Intel Xeon, Intel Xeon 6975P-C).", "r²SCAN single point, with a search for lower electronic states, in the DFT code, 4 runs (108 to 161 atoms): 640 to 1,033 s each on 16 vCPUs (Intel Xeon, Intel Xeon 6975P-C).", "PBEsol single point, with a search for lower electronic states, in the DFT code, 5 runs (108 to 161 atoms): 26 to 33 s each on one H100.", "RPBE single point, with a search for lower electronic states, in the DFT code, 5 runs (108 to 161 atoms): 26 to 38 s each on one H100.", "r²SCAN single point, with a search for lower electronic states, in the DFT code (160 atoms): 44 s on one H200.", "PBEsol single point, with a search for lower electronic states, in the DFT code (160 atoms): 29 s on one H200.", "RPBE single point, with a search for lower electronic states, in the DFT code (160 atoms): 29 s on one H200.", "r²SCAN relaxations of forms, paths and saddles in the DFT code, 3 runs (108 to 109 atoms): 224 to 450 s each on 8 vCPUs (AMD EPYC, Intel Xeon)."]}